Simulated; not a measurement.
{"series": "Substitutional Re at the ⟨100⟩ edge dislocation in bcc elements", "what_changes": "the host", "about": "These values are gathered from the members' own records, and the series may have further members that aren't given here. A pair of members is compared in the methods that have both. The methods disagree on it if two put it in opposite orders, each by more than any stated margin, and it's otherwise too close to tell if one is within that margin. Signs are counted likewise. A percentage is null where the mean size is within the margin. Agreement between methods doesn't show that they're right.", "quantities": [{"quantity": "the binding energy at the best place found, in eV (positive for attraction)", "methods_and_checks": ["Plane-wave PAW DFT, on periodic arrays of dislocations 1 to 4 nm apart. PBEsol relaxed the structures, or RPBE those of Fe, Co and Ni, and the other methods are single points. This kind of calculation narrowly missed its check against measurements. r²SCAN gave 9 of 13 bindings within a factor of 1.5 (median error 18%), while H in Al, N in Fe, O in Ta and Ag in Al were 36 to 70% too weak. Differences between like cases had 13 of 16 signs right, but a median error of 53%, where 50% was allowed. That covers only the hosts Al, Fe, Ni, Cu, Ag, Ta and W."], "members": [{"member": "Mo", "PBEsol": 0.46, "r²SCAN": 0.5, "RPBE": 0.47}, {"member": "Ta", "PBEsol": 0.32, "r²SCAN": 0.34, "RPBE": 0.38}, {"member": "W", "PBEsol": 0.76, "r²SCAN": 0.8, "RPBE": 0.76}], "agreement": {"margin": 0.03, "all methods": {"on_each_member's_sign": {"agree": 3, "disagree": 0}, "on_each_pair's_order": {"agree": 3, "disagree": 0}}, "r²SCAN against PBEsol": {"on_each_member's_sign": {"agree": 3, "disagree": 0}, "on_each_pair's_order": {"agree": 3, "disagree": 0}, "mean_difference": 0.0333, "mean_absolute_difference_as_percent_of_the_mean_size": 6.5, "mean_absolute_difference_in_changes_between_members_as_percent_of_their_mean_size": 4.5}, "RPBE against PBEsol": {"on_each_member's_sign": {"agree": 3, "disagree": 0}, "on_each_pair's_order": {"agree": 3, "disagree": 0}, "mean_difference": 0.0233, "mean_absolute_difference_as_percent_of_the_mean_size": 4.5, "mean_absolute_difference_in_changes_between_members_as_percent_of_their_mean_size": 13.6}}}]}